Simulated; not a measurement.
{"capacitor": "A film of polar (Pca2₁) Hf₀.₅Zr₀.₅O₂ (001), 8 cation planes thick, at the polar bulk's lattice, between O-ended RuO₂(100) electrodes, polarised upwards, with one O moved from the film's outermost layer into the electrode at the bottom face", "model": "It's a periodic stack at 0 K, which starts as one domain with abrupt, coherent interfaces, though the search may move their outermost anions. One slab of the electrode joins the film's top to the next image's bottom, which shorts the capacitor. The cell's area is 79.2 Å², each plane has 6 of the film's cations, and the electrodes are strained onto it. The alloy is one ordered arrangement, with the same composition in every layer, so its gap can differ from a random alloy's. Unless a change is named, the film starts stoichiometric, with each face ending in half of a plane of O, one for each outermost cation. Polarisation is counted from the cubic fluorite's, with every O kept between its two planes of cations.", "method": "Plane-wave PAW DFT in VASP 6.6.1 at 520 eV, with 2 irreducible k-points, Gaussian smearing of 0.15 eV and no spin. For each face the learned potential PET-MAD proposed structures, from a basin-hopping search of the registry and the outermost atoms' places, at one orientation of the electrode. Where it found several low ones, they were ranked by three DFT steps each, in a film of 6 cation planes whose middle was held as in the bulk. The whole stack's atoms and its third cell vector were then relaxed in r²SCAN+rVV10, with PET-MAD proposing the steps. Every other method is a single point on that structure. In that relaxed stack PET-MAD tried 18 anions to take and 24 places for the atom. After three DFT steps its best starts had 0.04 eV (where the defect left its sort of site), 0.03 eV (where the defect left its sort of site), 0.00 eV and 0.00 eV over the one that was relaxed in r²SCAN+rVV10, as a neutral cell. The defect repeats every 79 Å² (1.3×10¹⁴ cm⁻²), with its nearest image 5.2 Å away. A defect can trade electrons with the electrodes, and a charged one is then a sheet of charge, which can cost more than a dilute one would. No atom enters or leaves the cell. Where atoms took each other's sites, the defect is given where it ended. The emptied site is carried with the cation planes beside it. The bands' shifts are those of the electrostatic potential at the cations. A barrier is the distance from the Fermi level to the film's band edge, extrapolated to its outermost cations along the straight line of the electrostatic potential at its middle's atoms, whose slope is the field. In a polar (001) fluorite that line is fitted with a tail from each face, which falls to 31% a plane, so its field is the one that the middle would have without the faces' distortions. r²SCAN+rVV10's edges are those of a crystal that repeats the film's middle, on a Γ-centred mesh and without spin–orbit coupling. A layer's offset is null where it lacks a fifth or more of the bulk's anions. The outermost layer has the O on both sides of the outermost cations.", "known_errors": "Against measurements of which electrode takes more oxygen from Hf₀.₅Zr₀.₅O₂, three of four pairs are in the right order, which just misses our mark. TiN rightly comes before RuO₂, Mo and Pt, but W wrongly comes after Pt, by 0.3 eV (9%). Faces of nearly the same energy can have very different barriers, and the search can miss a lower one. Between HfO₂, Hf₀.₅Zr₀.₅O₂ and ZrO₂ on one electrode, beyond the usual shift between those films, 30% of the barriers differed by over 0.25 eV (14% of their mean), and the worst by 2.5 eV, which can reverse the change on switching. So such a difference may come from the face that was found, and not from the film or electrode.", "numerical_checks": "The relaxation took 5 DFT points, and left a largest force of 0.019 eV/Å. A single point with spin ended with moments of up to 1.30 µB, on Ru, and an energy 1.358 eV a cell lower.", "doubts": ["In the capacitor that it's compared with, spin moves r²SCAN+rVV10's barriers by up to 0.140 eV (3.0% of its gap), and the voltage across the film from -1.591 to -1.704 V (by 7%).", "Some of these results are doubtful; see the notes after them."], "the_film's_bulk": {"lattice": "stress-free", "atoms_in_its_cell": 12, "that_cell's_r²SCAN+rVV10_edges_A": [5.245, 5.035, 5.057], "angles_deg": [90.0, 90.0, 90.0], "gaps_eV": {"r²SCAN+rVV10": 4.59, "PBEsol": 4.03, "LDA": 3.97, "RPBE": 4.14, "TASK": 5.33, "HSE06": 5.75}, "the_polar_phase's_r²SCAN+rVV10_polarisation_across_the_film_uC_per_cm2": 54.7, "its_PBEsol_optical_permittivity": 5.22}, "the_electrodes": {"crystal": "rutile RuO₂", "face": "O-ended RuO₂(100)", "r²SCAN+rVV10_bulk_a_b_c_A": [4.474, 4.474, 3.113], "principal_strains_to_fit_the_film_percent": [-1.3, -4.0], "atomic_planes": 15, "atoms_in_its_first_plane": {"O": 6}}, "energy_to_make_it_eV": {"r²SCAN+rVV10": 3.91, "PBEsol": 3.8, "LDA": 3.9, "RPBE": 3.78, "the_methods_agree_in_sign": "yes", "PBEsol_on_a_finer_k-mesh": 3.76, "r²SCAN+rVV10_with_spin": 4.11}, "without_the_defect": {"outcome": "It stays polar, with 64% of the bulk's polarisation across its middle, though at a face it became distorted.", "r²SCAN+rVV10_barriers_at_the_bottom_and_top_eV": {"for_electrons": [3.73, 2.14], "for_holes": [0.85, 2.44]}, "r²SCAN+rVV10_upward_field_MV_per_cm": -9.0}, "r²SCAN+rVV10_surroundings": {"the_emptied_site": {"height_above_the_bottom_cation_plane_A": -1.26, "its_nearest_atoms_before_A": "Ru 1.83; Hf 2.10; O 2.59; O 2.61; O 2.65; O 2.66; O 2.66; O 2.72", "and_after_A": "O 2.08; Ru 2.09; Hf 2.17; O 2.32; O 2.37; O 2.60; O 2.63; O 2.73"}, "the_moved_or_added_atom": {"height_above_the_bottom_cation_plane_A": -4.69, "its_nearest_atoms_A": "Ru 1.88; Ru 1.90; O 2.12; O 2.16; O 2.24; O 2.30; Ru 2.56; O 2.62", "Bader_charge_e": -0.65, "depth_past_the_electrode's_first_plane_of_metal_A": 1.97}, "electrons_that_the_electrode's_own_atoms_gain_at_the_bottom_and_top_by_Bader": [-0.01, 0.12], "cation_planes_from_the_bottom": {"height_A": [0.0, 2.53, 5.07, 7.61, 10.15, 12.68, 15.24, 17.7], "cations'_offset_above_their_layer's_anions_A": [null, 0.21, 0.23, 0.23, 0.23, 0.23, 0.22, null], "that_offset_in_the_bulk_A": [0.29, 0.29, 0.29, 0.29, 0.29, 0.29, 0.29, 0.29], "states_at_the_Fermi_level_per_eV_and_cation": [0.046, 0.003, 0.0003, 2.2e-05, 1.3e-05, 0.00015, 0.0024, 0.048], "cations'_mean_Bader_charge_e": [2.65, 2.67, 2.67, 2.67, 2.67, 2.67, 2.66, 2.62], "that_offset_without_the_defect_A": [null, 0.11, 0.19, 0.19, 0.2, 0.19, 0.18, null], "the_defect's_shift_of_the_bands_against_the_Fermi_level_eV": [-0.11, -0.21, -0.43, -0.38, -0.32, -0.23, -0.15, -0.07]}}, "r²SCAN+rVV10_structure": {"formula": "O156Hf24Zr24Ru30", "cell_A": [[5.245, 0.0, 0.0], [0.005, 15.105, 0.0], [-1.649, 1.137, 32.228]], "only_these_atoms_are_printed": "those within 4.5 Å of the defect", "the_emptied_site_x_y_z_A": [0.07, 11.6, -1.26], "atoms_x_y_z_A": "O 0.82 9.92 -8.30; O 4.29 12.46 -8.26; Ru 4.47 10.69 -7.43; Ru 2.71 13.20 -7.36; O 2.87 11.41 -6.59; O 4.59 8.94 -6.48; O 1.10 13.95 -6.46; O 0.42 11.49 -6.19; O 3.75 14.04 -5.96; O 1.95 8.95 -5.90; Ru 3.73 0.72 -5.11; Ru 1.79 10.72 -5.07; Ru 3.54 8.16 -4.99; Ru 0.01 13.18 -4.98; O 4.13 11.69 -4.69; O 0.07 14.99 -4.25; O 1.67 12.54 -4.17; O 5.15 7.47 -4.10; O 3.15 9.80 -4.00; O 2.74 0.00 -3.70; O 0.64 10.06 -3.64; O 4.48 12.95 -3.02; Ru 4.23 10.99 -2.94; Ru 1.16 0.53 -2.72; Ru 0.87 8.35 -2.70; Ru 2.58 13.50 -2.65; O 2.74 11.75 -1.78; O 4.52 9.47 -1.74; O 0.94 14.03 -1.58; O 1.66 9.17 -1.09; O 3.47 14.14 -1.02; Hf 4.99 0.02 -0.02; Hf 0.04 9.92 0.12; Zr 2.59 12.69 0.14; O 0.81 11.68 0.69; O 3.54 11.05 0.81; O 4.08 8.63 1.17; O 1.39 14.10 1.21; O 4.07 13.72 1.30; O 1.42 8.97 1.37; Hf 0.17 12.71 2.53"}, "notes_on_the_results": {"doubts": ["Atoms of the film over 6 Å from the defect moved by up to 0.4 Å, so the energy includes a change in the film itself."]}, "run_times": ["r²SCAN+rVV10 relaxation of the film's bulk crystal in VASP (12 atoms): 974 s on 32 vCPUs (AMD EPYC).", "r²SCAN+rVV10, PBEsol, LDA, RPBE, TASK band edges of the film's bulk crystal in VASP (12 atoms): 110 s on 32 vCPUs (AMD EPYC).", "HSE06 band edges of the film's bulk crystal in VASP (12 atoms): 2,856 s on 32 vCPUs (AMD EPYC).", "r²SCAN+rVV10 Berry phases and PBEsol optical permittivity of the film's bulk crystal in VASP (12 atoms): 1,084 s on 32 vCPUs (AMD EPYC).", "r²SCAN+rVV10 relaxation of an electrode's bulk crystal in VASP (6 atoms): 665 s on 16 vCPUs (AMD EPYC).", "search for an interface's structure with the learned potential PET-MAD, 2 runs (162 atoms): 1,015 to 1,305 s each on 32 vCPUs (AMD EPYC).", "first relaxation of a capacitor with the learned potential PET-MAD, 8 runs (198 to 234 atoms): 19 to 27 s each on 8 vCPUs (AMD EPYC, Intel Xeon).", "r²SCAN+rVV10 relaxation of a capacitor in VASP, with steps from PET-MAD, 14 runs (198 to 234 atoms): 2,945 to 11,093 s each on 32 vCPUs (AMD EPYC, Intel Xeon).", "search for a defect's site with the learned potential PET-MAD, 3 runs (234 atoms): 406 to 518 s each on 32 vCPUs (AMD EPYC, Intel Xeon).", "r²SCAN+rVV10 single point of a capacitor in VASP, with Bader charges by critic2, 2 runs (234 atoms): 2,060 to 2,506 s each on 32 vCPUs (AMD EPYC, Intel Xeon).", "PBEsol, LDA, RPBE single points of a capacitor in VASP, 2 runs (234 atoms): 1,805 to 1,824 s each on 32 vCPUs (Intel Xeon).", "PBEsol single point of a capacitor in VASP, 2 runs (234 atoms): 2,157 to 3,593 s each on 32 vCPUs (AMD EPYC).", "r²SCAN+rVV10 single point of a capacitor with spin in VASP, 2 runs (234 atoms): 3,982 to 4,311 s each on 32 vCPUs (AMD EPYC).", "TASK single point of a capacitor in VASP (234 atoms): 2,730 s on 32 vCPUs (AMD EPYC).", "r²SCAN+rVV10 band edges and Berry phase of a crystal that repeats the film's middle in VASP (12 atoms): 71 s on 32 vCPUs (Intel Xeon)."]}